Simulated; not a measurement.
{"material": "Fm-3m SrSe(100) on P4/nmm SrHBr(001)", "family": "junctions of semiconductors and insulators", "design": {"substrate": "SrHBr", "film": "SrSe", "fit": 1}, "method": "One abrupt interface between two stoichiometric slabs in vacuum, at 0 K, with the film strained to the substrate. Indices are on the axes of each space group's standard setting. Each crystal was relaxed beforehand in r²SCAN+rVV10 in VASP. The learned potential PET-MAD ranked its faces and endings, and with D3 chose the arrangement, and but for magnetic metals and some other magnets set the film's thinning and inner displacements and each slab's far face, which DFT holds as they are. r²SCAN+rVV10 in our DFT code (PAW, 480 eV, dipole correction) relaxed up to 6 Å on each side of the interface, and the same atoms of each slab alone, for up to three pairs of endings. The values are those of the pair with the highest work of separation less the cost of its two cuts, which is the potential's less what the bare slabs gain in DFT. Band edges are those of the unstrained bulk crystals in HSE06, plus any spin–orbit shift from r²SCAN in VASP, lined up by the atoms' potentials in each slab's middle, and followed to the interface along any field there.", "check_against_measurements": {"summary": "The valence offsets were compared with published measurements on 103 pairs, whatever face was measured, and the conduction offsets on 40, many of them derived from measured gaps. They were 0.91 and 0.93 eV off (root mean square). Half of the valence offsets were within 0.38 eV, but 19 missed by over 1 eV, and the worst by 3.9 eV. Sorted afterwards, those with a face that is said to be made neutral by a partly filled plane, or with a warning of a field, did no better than predicting no change, and those with a gap of over 6 eV were about 1.2 eV off. The work and the dipole are unchecked. About a fifth of the library was added after this comparison: most of its magnets, ordered alloys and semimetals, every crystal of over 24 atoms, and those with Pr, Nd or a noble gas.", "properties": {"valence offset": {"bar": "missed, with a mean error in a change of 0.92 eV, against a bar of 0.35 and 1.76 for predicting no change", "least_change_taken_as_resolved": "0.95 eV"}, "conduction offset": {"bar": "missed, with a mean error in a change of 0.70 eV, against a bar of 0.35 and 1.42 for predicting no change", "least_change_taken_as_resolved": "0.95 eV"}}}, "known_limit": "Our DFT code often warns that a k-mesh, which is shifted off Γ, lacks the crystal's symmetry. For 107 bulk crystals with that warning, the HSE06 gaps were within 0.1 eV of VASP's. Its effect on the slabs is untested.", "warnings": ["Nothing tests how far the two crystals would react in time, or whether this interface could be grown. Other faces, endings or oxygen contents can give very different values."], "substrate": {"formula": "SrHBr", "space_group": "P4/nmm", "lattice_lengths_A": [4.213, 4.213, 7.243], "face": "(001)", "cells_in_the_ending": 1, "outer_planes_before_relaxing": "Br, Sr at 1.2 Å, H₂ at 2.5 Å", "on_the_relaxed_bare_face": "each element's outermost atom lies at a depth of 0.0 Å for Br, 1.3 Å for Sr and 2.6 Å for H", "hse06_gap_eV": 4.78, "r2scan_rvv10_gap_without_spin_orbit_coupling_eV": 4.16, "spin_orbit_coupling_included": true, "bare_ionisation_energy_eV": 6.98, "bare_electron_affinity_eV": 2.2}, "film": {"formula": "SrSe", "space_group": "Fm-3m", "lattice_lengths_A": [6.251, 6.251, 6.251], "face": "(100)", "cells_in_the_ending": 1, "outer_planes_before_relaxing": "SrSe, SrSe at 3.1 Å", "on_the_relaxed_bare_face": "each element's outermost atom lies at a depth of 0.0 Å for Se and 0.1 Å for Sr", "note": "The lattice lengths are the unstrained crystal's, and the bare levels the strained film's.", "hse06_gap_eV": 2.94, "r2scan_rvv10_gap_without_spin_orbit_coupling_eV": 2.6, "spin_orbit_coupling_included": true, "bare_ionisation_energy_eV": 4.75, "bare_electron_affinity_eV": 1.81}, "fit": "1 cell of SrSe(100) on 1 of SrHBr(001), with [01-1] along [100], in 17.8 Å² and 30 atoms; the film is strained by −4.7% and −4.7% in the plane and +1.3% along its normal", "values": {"valence_offset_eV": 1.71, "conduction_offset_eV": -0.12, "work_of_separation_J_per_m2": 0.52, "shortest_distance_across_A": 3.06, "interface_dipole_eV": -0.52, "alignment": "between types I and II, as the two conduction edges are nearly level"}, "standard_errors": {}, "definitions": {"valence_offset_eV": "The film's valence edge less the substrate's.", "conduction_offset_eV": "The film's conduction edge less the substrate's.", "work_of_separation_J_per_m2": "The energy to part the interface into two relaxed slabs, with the film still strained.", "shortest_distance_across_A": "The shortest distance between an atom of the substrate and one of the film.", "interface_dipole_eV": "How far joining raises the film's levels against the substrate's, from where a common vacuum level puts them."}, "search": ["the learned potential PET-MAD, with D3's dispersion, relaxed 32 placings, and has a work of separation of 0.52 J/m² for this one", "SrHBr ends, before relaxing and in one cell of its face, in Br, Sr at 1.2 Å, H₂ at 2.5 Å", "SrSe ends, before relaxing and in one cell of its face, in SrSe, SrSe at 3.1 Å"], "other_endings": [], "bonding": "shortest distance across 3.06 Å (Sr–Br, the film's atom first); contacts within 1.17 times their covalent radii and 0.7 Å of both atoms' shortest: Sr–Br 5.6 per nm² at 3.06 Å", "structure": {"cell_A": [[4.213, 0.0, 0.0], [0.0, 4.213, 0.0], [0.0, 0.0, 51.84]], "symbols": "Br Sr H H Sr Br Br Sr H H Sr Br Br Sr H H Sr Br Sr Se Sr Se Sr Se Sr Se Sr Se Sr Se", "substrate_atoms": 18, "positions_from_the_learned_potential_A": [[2.11, 0.0, 6.77], [0.0, 2.11, 8.05], [0.0, 0.0, 9.39], [2.1, 2.11, 9.39], [2.1, 0.0, 10.74], [0.0, 2.11, 11.91], [2.11, 0.0, 14.11], [0.0, 2.11, 15.27], [0.0, 0.0, 16.63], [2.11, 2.11, 16.63], [2.11, 0.0, 17.99], [0.0, 2.11, 19.16], [2.11, 0.0, 21.35], [4.21, 2.11, 22.52], [4.21, 0.0, 23.87], [2.1, 2.11, 23.86], [2.1, 0.0, 25.22], [4.21, 2.1, 26.26], [2.11, 4.2, 44.98], [0.0, 2.1, 45.07], [4.21, 2.09, 41.89], [2.11, 4.2, 41.87], [2.1, 4.2, 38.72], [4.21, 2.09, 38.72], [4.21, 2.09, 35.56], [2.1, 4.2, 35.56], [2.11, 4.2, 32.36], [4.21, 2.09, 32.43], [4.21, 2.09, 29.34], [2.11, 4.2, 29.14]], "relaxed_positions_A": [[2.11, 0.0, 6.77], [0.0, 2.11, 8.05], [0.0, 0.0, 9.39], [2.1, 2.11, 9.39], [2.1, 0.0, 10.74], [0.0, 2.11, 11.91], [2.11, 0.0, 14.11], [0.0, 2.11, 15.27], [0.0, 0.0, 16.63], [2.11, 2.11, 16.63], [2.11, 0.0, 17.99], [0.0, 2.11, 19.16], [2.11, 0.0, 21.35], [4.21, 2.11, 22.5], [4.21, -0.0, 23.86], [2.11, 2.11, 23.86], [2.11, -0.0, 25.22], [4.21, 2.1, 26.27], [2.11, 4.2, 45.0], [0.0, 2.1, 45.09], [4.22, 2.09, 41.91], [2.11, 4.2, 41.89], [2.11, 4.2, 38.74], [4.21, 2.09, 38.74], [4.21, 2.09, 35.58], [2.11, 4.2, 35.58], [2.11, 4.2, 32.39], [4.21, 2.09, 32.44], [4.21, 2.09, 29.34], [2.11, 4.2, 29.18]], "largest_force_eV_per_A": 0.04}, "notes_on_the_results": {"warnings": ["In the slab of SrSe, the elements' potentials have shifted from the bulk's by amounts that differ by 0.39 eV, and their mean places its edges."]}, "run_times": ["structure search with the learned potential PET-MAD and D3 (30 atoms): 65 s on 16 vCPUs (AMD EPYC).", "r²SCAN+rVV10 potentials and edges of a bulk crystal in our DFT code, 2 runs (2 to 6 atoms): 4 to 7 s each on 16 vCPUs (AMD EPYC, Intel Xeon).", "HSE06 band edges of a bulk crystal in our DFT code, 2 runs (2 to 6 atoms): 6 to 7 s each on 16 vCPUs (AMD EPYC).", "r²SCAN+rVV10 relaxation of a slab in our DFT code, 3 runs (12 to 30 atoms): 16 to 139 s each on 16 vCPUs (Intel Xeon).", "r²SCAN+rVV10 single point of a slab in our DFT code, 3 runs (12 to 30 atoms): 12 to 33 s each on 16 vCPUs (Intel Xeon)."]}